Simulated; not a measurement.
{"series": "Adsorption of SiF4 on hydroxylated (0001) faces of semiconductors", "what_changes": "the compound", "about": "These values are gathered from the members' own records, and the series may have further members that aren't given here. A pair of members is compared in the methods that have both. The methods disagree on it if two put it in opposite orders, each by more than any stated margin, and it's otherwise too close to tell if one is within that margin. Signs are counted likewise. A percentage is null where the mean size is within the margin. Agreement between methods doesn't show that they're right.", "quantities": [{"quantity": "adsorption energy, in eV", "methods_and_checks": ["Plane-wave PAW DFT, with one adsorbate in a periodic slab's cell. A learned potential proposed the poses, r²SCAN+rVV10 relaxed the best, and the other functionals took its lowest structure, which they relaxed again on metals and left as it was elsewhere, so another form may be lower in them. Each value is for the lowest structure found in which the adsorbate stays whole, counted from the clean slab and the free adsorbate, and is negative for binding. A member that reacted in every start, or in effect in its lowest structure, is missing. Reactions weren't searched for and no barrier was calculated, so a member with no remark on a lower product may be only metastable too. Members can also differ in their cell, as each one's coverage shows, and unlike surfaces in their slab's thickness and in how fully they're ended."], "members": [{"member": "4H-SiC(0001), with one OH on each top Si atom", "note": "1.0 per nm²; hydrogen-bonded; its class is unchecked against measurements", "r²SCAN+rVV10": -0.33, "rev-vdW-DF2": -0.23, "RPBE-D3": -0.23, "HSE06-D3": -0.29, "ωB97M-V": -0.31}, {"member": "GaN(0001), with OH on three in four of the top Ga atoms and H₂O on the rest", "note": "1.0 per nm²; Si bonded to the surface's O at 1.61 Å, hydrogen-bonded, with 3 O–H bonds of the slab opened; counted from a metastable form of the clean slab; its class is unchecked against measurements", "r²SCAN+rVV10": -1.06, "rev-vdW-DF2": -0.84, "RPBE-D3": -0.51, "HSE06-D3": -1.06, "ωB97M-V": -0.96}, {"member": "hydroxylated wurtzite ZnO(0001), with 5.6 bridging OH per nm²", "note": "0.9 per nm²; Si bonded to the surface's O at 1.70 Å, with 4 Zn–O bonds of the slab opened; its class is unchecked against measurements", "r²SCAN+rVV10": -1.9, "rev-vdW-DF2": -1.45, "RPBE-D3": -1.38, "HSE06-D3": -1.85, "ωB97M-V": -1.86}], "agreement": {"margin": 0.05, "all methods": {"on_each_member's_sign": {"agree": 3, "disagree": 0}, "on_each_pair's_order": {"agree": 3, "disagree": 0}}, "rev-vdW-DF2 against r²SCAN+rVV10": {"on_each_member's_sign": {"agree": 3, "disagree": 0}, "on_each_pair's_order": {"agree": 3, "disagree": 0}, "mean_difference": 0.257, "mean_absolute_difference_as_percent_of_the_mean_size": 23.4, "mean_absolute_difference_in_changes_between_members_as_percent_of_their_mean_size": 22.3}, "RPBE-D3 against r²SCAN+rVV10": {"on_each_member's_sign": {"agree": 3, "disagree": 0}, "on_each_pair's_order": {"agree": 3, "disagree": 0}, "mean_difference": 0.39, "mean_absolute_difference_as_percent_of_the_mean_size": 35.6, "mean_absolute_difference_in_changes_between_members_as_percent_of_their_mean_size": 28.7}, "HSE06-D3 against r²SCAN+rVV10": {"on_each_member's_sign": {"agree": 3, "disagree": 0}, "on_each_pair's_order": {"agree": 3, "disagree": 0}, "mean_difference": 0.03, "mean_absolute_difference_as_percent_of_the_mean_size": 2.7, "mean_absolute_difference_in_changes_between_members_as_percent_of_their_mean_size": 3.2}, "ωB97M-V against r²SCAN+rVV10": {"on_each_member's_sign": {"agree": 3, "disagree": 0}, "on_each_pair's_order": {"agree": 3, "disagree": 0}, "mean_difference": 0.0533, "mean_absolute_difference_as_percent_of_the_mean_size": 4.9, "mean_absolute_difference_in_changes_between_members_as_percent_of_their_mean_size": 5.1}}}]}